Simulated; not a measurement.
{"subject": "Diffusion of Cl in place of N, with one N vacancy, along the (11-21) twin boundary of TaN (WC type)", "series": ["Vacancies, alone or with a guest, diffusing along the (11-21) twin boundary of TaN (WC type), in which the moving element changes", "Diffusion of Cl in place of N, with one N vacancy, along grain boundaries of TaN (WC type), in which the boundary changes"], "method": "Plane-wave PAW r²SCAN, at a cutoff of 510 eV, with no spin–orbit coupling, zero-point energy, tunnelling or entropy. The periodic cell has 176 sites and one defect, 8.2 Å from its images. Its size is fixed, as are the atoms at its second boundary, 14.7 Å away. The perfect crystal's cell has 128 sites, and meshes that are about as dense. A learned potential proposed the defect's forms and the hops between them, some of several atoms at once, within about 4.5 Å of the boundary. An optimiser of ours then relaxed on r²SCAN's forces the forms that might be lowest, and the forms and saddles of the lowest routes, aiming at 0.03 eV/Å, on 6 k-points and with a Gaussian smearing of 0.25 eV. Those runs had no spin. For some lesser hop it found only a path that stays under the route's top, and no saddle. Hops in which atoms pass from site to site in a ring round the cell were left out. Each relaxed hop was traced from end to end, in steps that move no atom by more than about 1 Å, so a short one may have no points but its ends and its top. No frequencies were calculated. Each energy is a single point on 31 k-points, with a search for lower electronic states, extrapolated from a smearing of 0.15 eV. There the program solves a few k-points and interpolates to the rest, and the search's trials take a coarser mesh. The other methods are such single points on r²SCAN's deciding structures, on 31 k-points, scaled to their own volume of TaN: PBEsol (480 eV, lengths × 0.9954) and RPBE (480 eV, lengths × 1.0098). Lengths, charges and moments are r²SCAN's. A route is a chain of hops that carries Cl on without end, at least partly along the named direction, and its migration barrier is its highest point over that defect's lowest form. A guest and its vacancy or extra atom travel together, within about half the cell's width, so routes on which they part are left out. Of the host's atoms only N was sent from site to site, so forms and routes with antisites weren't sought, though any that turned up count. They could raise or lower the barrier. Each migration barrier counts from the lowest state in its own cell, so where the boundary binds the mover it can have a higher one than the crystal and still carry more.", "known_errors": "In random cases without a gap, a second search, twice as hard and on another potential, changed the easiest direction's value by 0.03 eV on average (2% of the mean value), and by over 0.1 eV in 4 of 32, and the other direction's by 0.02 eV on average (1% of the mean value), and by over 0.1 eV in 3 of 32. In tests, mostly of metals' grain boundaries, a new search in a cell of about twice the area changed the easiest direction's value by 0.15 eV on average (8% of the mean value), and by over 0.1 eV in 7 of 12, and the other direction's by 0.13 eV on average (6% of the mean value), and by over 0.1 eV in 3 of 11. One ordered boundary or interface at 0 K isn't a real one, which is more disordered and has many routes.", "lab_check": "Too few measurements could be compared to pass or fail our migration barriers in conducting compounds. The mean error of r²SCAN was 1.56 eV for 3 loosely measured activation energies of guests in films of TiN (205% of their size, with all of ours too high). Such measurements disagree widely, and a film may have open gaps between its grains.", "clean_boundary": {"method": "r²SCAN", "crystal": "WC type", "disorientation_deg": 78.97, "energy_J_m2": 2.446, "excess_volume_A": 0.28, "roomiest_hole_radius_A": 1.85, "roomiest_hole_radius_in_the_bulk_A": 1.84, "repeat_in_coincidence_cells": 1, "found_by": "A search of 649 trials on interatomic potentials, ranked by the learned PET-MAD, varied the grains' slide, the boundary's number of atoms and its repeat, at the crystal's composition. r²SCAN relaxed the lowest candidates, and this is the lowest of those that ended soundly, or the simplest that ties with it."}, "doubts": ["Some of these results are doubtful; see the notes after them."], "in_the_perfect_crystal": [{"defect": "Cl in place of N, with one N vacancy", "searched": {"PET-MAD": {"starts": 41, "forms": 16, "paths": 82}, "r²SCAN": {"forms": 8, "paths": 3, "further_tops_looked_at": 2}}, "forms": [{"form": "A", "Cl": {"neighbours_A": {"Ta": [2.33, 2.33, 2.34, 2.36, 2.36, 2.36]}, "next_atom_beyond_those_A": 2.95, "Voronoi_volume_A3": 12.2, "from_the_nearest_N_site_A": 0.05, "Bader_charge_e": -1.08, "moment_muB": 0.01}, "emptiest_N_site_before_it_was_emptied": {"neighbours_A": {"Ta": [2.23, 2.23, 2.23, 2.23, 2.23, 2.23]}, "next_atom_beyond_those_A": 2.88, "Voronoi_volume_A3": 10.8}, "nearest_atom_to_that_site_now_A": 2.24, "Cl_to_that_A": 2.84, "over_the_lowest_form_eV": {"r²SCAN": 0.0}}, {"form": "B", "Cl": {"neighbours_A": {"Ta": [2.33, 2.33, 2.34, 2.34, 2.35, 2.35]}, "next_atom_beyond_those_A": 2.91, "Voronoi_volume_A3": 12.3, "from_the_nearest_N_site_A": 0.05, "Bader_charge_e": -1.08, "moment_muB": 0.02}, "emptiest_N_site_before_it_was_emptied": {"neighbours_A": {"Ta": [2.23, 2.23, 2.23, 2.23, 2.23, 2.23]}, "next_atom_beyond_those_A": 2.88, "Voronoi_volume_A3": 10.8}, "nearest_atom_to_that_site_now_A": 2.23, "Cl_to_that_A": 2.89, "over_the_lowest_form_eV": {"r²SCAN": 0.29}}, {"form": "C", "Cl": {"neighbours_A": {"Ta": [2.34, 2.34, 2.34, 2.34, 2.34, 2.34], "N": [2.91, 2.91, 2.95, 2.95, 2.95, 2.95, 2.95, 2.95]}, "next_atom_beyond_those_A": 3.68, "Voronoi_volume_A3": 12.0, "from_the_nearest_N_site_A": 0.0, "Bader_charge_e": -1.06, "moment_muB": 0.0}, "emptiest_N_site_before_it_was_emptied": {"neighbours_A": {"Ta": [2.23, 2.23, 2.23, 2.23, 2.23, 2.23]}, "next_atom_beyond_those_A": 2.88, "Voronoi_volume_A3": 10.8}, "nearest_atom_to_that_site_now_A": 2.23, "Cl_to_that_A": 5.09, "over_the_lowest_form_eV": {"r²SCAN": 0.55}}, {"form": "D", "Cl": {"neighbours_A": {"Ta": [2.21, 2.21, 2.41, 2.41, 2.41, 2.42], "N": [2.27]}, "next_atom_beyond_those_A": 3.09, "Voronoi_volume_A3": 12.8, "from_the_nearest_N_site_A": 1.55, "Bader_charge_e": -1.32}, "emptiest_N_site_before_it_was_emptied": {"neighbours_A": {"Ta": [2.23, 2.23, 2.23, 2.23, 2.23, 2.23]}, "next_atom_beyond_those_A": 2.88, "Voronoi_volume_A3": 10.8}, "nearest_atom_to_that_site_now_A": 1.56, "Cl_to_that_A": 1.56, "over_the_lowest_form_eV": {"r²SCAN": 4.23}}], "main_hops": [{"hop": 1, "between_forms": ["B", "D"], "atoms_that_move_A": [["Cl", 1.52]], "Cl_at_the_top": {"neighbours_A": {"Ta": [2.21, 2.21, 2.41, 2.41, 2.41, 2.42], "N": [2.27]}, "next_atom_beyond_those_A": 3.09, "Voronoi_volume_A3": 12.8, "Bader_charge_e": -1.32}, "top": "Its higher end, as no barrier was found between the two.", "top_over_its_two_ends_eV": {"r²SCAN": [3.93, 0.0]}, "top_over_the_lowest_form_eV": {"r²SCAN": 4.23}}, {"hop": 2, "between_forms": ["B", "C"], "atoms_that_move_A": [["N", 2.93]], "N_at_the_top": {"neighbours_A": {"Ta": [2.03, 2.03, 2.31, 2.31, 2.34, 2.34], "N": [2.22]}, "next_atom_beyond_those_A": 3.1, "Voronoi_volume_A3": 11.1, "Bader_charge_e": -1.73}, "top_over_its_two_ends_eV": {"r²SCAN": [3.95, 3.69]}, "top_over_the_lowest_form_eV": {"r²SCAN": 4.24}}], "lowest_route_in_any_direction": {"hops_in_a_repeat": 6, "repeat_A": 2.94, "highest_hop": 2, "migration_barrier_eV": {"r²SCAN": 4.24, "PBEsol": 3.74, "RPBE": 3.64}}}], "at_the_boundary": [{"defect": "Cl in place of N, with one N vacancy", "searched": {"PET-MAD": {"starts": 104, "forms": 93, "paths": 610}, "r²SCAN": {"forms": 21, "paths": 18, "further_tops_looked_at": 34}}, "forms": [{"form": "A", "Cl": {"height_A": 1.19, "neighbours_A": {"Ta": [2.38, 2.38, 2.49, 2.64, 2.72, 2.83], "N": [2.78, 2.78, 2.88]}, "next_atom_beyond_those_A": 3.02, "Voronoi_volume_A3": 14.3, "from_the_nearest_N_site_A": 0.37, "Bader_charge_e": -0.85}, "emptiest_N_site_before_it_was_emptied": {"height_A": 1.52, "neighbours_A": {"Ta": [2.14, 2.17, 2.21, 2.23, 2.24]}, "next_atom_beyond_those_A": 2.8, "Voronoi_volume_A3": 11.6}, "nearest_atom_to_that_site_now_A": 1.32, "Cl_to_that_A": 4.0, "host_atoms_well_off_their_sites": 1, "over_the_lowest_form_eV": {"r²SCAN": 0.0}}, {"form": "B", "Cl": {"height_A": 1.24, "neighbours_A": {"Ta": [2.38, 2.4, 2.43, 2.44, 2.44, 2.68], "N": [2.68, 2.86, 2.96]}, "next_atom_beyond_those_A": 3.01, "Voronoi_volume_A3": 13.2, "from_the_nearest_N_site_A": 0.33, "Bader_charge_e": -0.98}, "emptiest_N_site_before_it_was_emptied": {"height_A": 0.0, "neighbours_A": {"Ta": [2.11, 2.11, 2.39, 2.39, 2.4, 2.4]}, "next_atom_beyond_those_A": 2.88, "Voronoi_volume_A3": 11.7}, "nearest_atom_to_that_site_now_A": 1.86, "Cl_to_that_A": 2.87, "over_the_lowest_form_eV": {"r²SCAN": 0.72}}, {"form": "C", "Cl": {"height_A": 1.26, "neighbours_A": {"Ta": [2.4, 2.43, 2.44, 2.44, 2.49, 2.8], "N": [2.7, 2.85, 2.96, 3.0, 3.01]}, "next_atom_beyond_those_A": 3.1, "Voronoi_volume_A3": 13.5, "from_the_nearest_N_site_A": 0.29, "Bader_charge_e": -0.93}, "emptiest_N_site_before_it_was_emptied": {"height_A": 1.52, "neighbours_A": {"Ta": [2.14, 2.17, 2.21, 2.23, 2.24]}, "next_atom_beyond_those_A": 2.8, "Voronoi_volume_A3": 11.6}, "nearest_atom_to_that_site_now_A": 1.99, "Cl_to_that_A": 4.02, "over_the_lowest_form_eV": {"r²SCAN": 0.84}}, {"form": "D", "Cl": {"height_A": 1.26, "neighbours_A": {"Ta": [2.39, 2.4, 2.4, 2.41, 2.41]}, "next_atom_beyond_those_A": 2.67, "Voronoi_volume_A3": 13.1, "from_the_nearest_N_site_A": 0.3, "Bader_charge_e": -0.97}, "emptiest_N_site_before_it_was_emptied": {"height_A": 0.0, "neighbours_A": {"Ta": [2.11, 2.11, 2.39, 2.39, 2.4, 2.4]}, "next_atom_beyond_those_A": 2.88, "Voronoi_volume_A3": 11.7}, "nearest_atom_to_that_site_now_A": 1.98, "Cl_to_that_A": 3.21, "over_the_lowest_form_eV": {"r²SCAN": 0.85}}, {"form": "E", "Cl": {"height_A": 0.01, "neighbours_A": {"Ta": [2.35, 2.35, 2.42, 2.44, 2.51, 2.53]}, "next_atom_beyond_those_A": 2.84, "Voronoi_volume_A3": 13.3, "from_the_nearest_N_site_A": 0.16, "Bader_charge_e": -1.02}, "emptiest_N_site_before_it_was_emptied": {"height_A": 1.52, "neighbours_A": {"Ta": [2.14, 2.17, 2.21, 2.23, 2.24]}, "next_atom_beyond_those_A": 2.8, "Voronoi_volume_A3": 11.6}, "nearest_atom_to_that_site_now_A": 2.17, "Cl_to_that_A": 3.16, "over_the_lowest_form_eV": {"r²SCAN": 1.02}}, {"form": "F", "Cl": {"height_A": 1.18, "neighbours_A": {"Ta": [2.38, 2.38, 2.4, 2.42, 2.47, 2.73], "N": [2.7, 2.94]}, "next_atom_beyond_those_A": 2.99, "Voronoi_volume_A3": 14.0, "from_the_nearest_N_site_A": 0.36, "Bader_charge_e": -0.99}, "emptiest_N_site_before_it_was_emptied": {"height_A": 1.52, "neighbours_A": {"Ta": [2.14, 2.17, 2.21, 2.23, 2.24]}, "next_atom_beyond_those_A": 2.8, "Voronoi_volume_A3": 11.6}, "nearest_atom_to_that_site_now_A": 2.13, "Cl_to_that_A": 2.74, "over_the_lowest_form_eV": {"r²SCAN": 1.1}}, {"form": "G", "Cl": {"height_A": 0.0, "neighbours_A": {"Ta": [2.36, 2.36, 2.43, 2.43]}, "next_atom_beyond_those_A": 2.69, "Voronoi_volume_A3": 14.7, "from_the_nearest_N_site_A": 1.55, "Bader_charge_e": -1.04}, "emptiest_N_site_before_it_was_emptied": {"height_A": 1.52, "neighbours_A": {"Ta": [2.14, 2.17, 2.21, 2.23, 2.24]}, "next_atom_beyond_those_A": 2.8, "Voronoi_volume_A3": 11.6}, "nearest_atom_to_that_site_now_A": 1.56, "Cl_to_that_A": 1.56, "over_the_lowest_form_eV": {"r²SCAN": 2.38}}], "main_hops": [{"hop": 1, "between_forms": ["F", "G"], "atoms_that_move_A": [["Cl", 1.25]], "Cl_at_the_top": {"height_A": 0.21, "neighbours_A": {"Ta": [2.33, 2.39, 2.41, 2.5, 2.76, 2.84, 3.0], "N": [2.59, 2.83, 2.87]}, "next_atom_beyond_those_A": 3.34, "Voronoi_volume_A3": 14.7, "Bader_charge_e": -1.01, "moment_muB": 0.04}, "top_over_its_two_ends_eV": {"r²SCAN": [1.36, 0.07]}, "top_over_the_lowest_form_eV": {"r²SCAN": 2.45}}, {"hop": 2, "between_forms": ["D", "C"], "atoms_that_move_A": [["N", 3.08]], "N_at_the_top": {"height_A": 0.74, "neighbours_A": {"Ta": [1.88, 1.94, 1.98]}, "next_atom_beyond_those_A": 2.66, "Voronoi_volume_A3": 13.3, "Bader_charge_e": -1.55}, "top_over_its_two_ends_eV": {"r²SCAN": [3.39, 3.39]}, "top_over_the_lowest_form_eV": {"r²SCAN": 4.24}}, {"hop": 3, "between_forms": ["B", "E"], "atoms_that_move_A": [["Cl", 3.0]], "Cl_at_the_top": {"height_A": 0.68, "neighbours_A": {"Ta": [2.2, 2.22, 2.26]}, "next_atom_beyond_those_A": 2.66, "Voronoi_volume_A3": 16.8, "Bader_charge_e": -0.9}, "top_over_its_two_ends_eV": {"r²SCAN": [4.36, 4.06]}, "top_over_the_lowest_form_eV": {"r²SCAN": 5.08}}], "lowest_route_along_[1-100]": {"hops_in_a_repeat": 20, "repeat_A": {"[1-100]": 5.09, "[11-2-6]": 0.0}, "highest_hop": 2, "migration_barrier_eV": {"r²SCAN": 4.24, "PBEsol": 3.93, "RPBE": 3.6}}, "lowest_route_along_[11-2-6]": {"hops_in_a_repeat": 10, "repeat_A": {"[1-100]": 2.54, "[11-2-6]": 3.24}, "highest_hop": 3, "migration_barrier_eV": {"r²SCAN": 5.08, "PBEsol": 4.96, "RPBE": 4.42}}}], "result": {"in the perfect crystal": {"migration_barrier_eV": {"r²SCAN": 4.24, "PBEsol": 3.74, "RPBE": 3.64}}, "along [1-100]": {"migration_barrier_eV": {"r²SCAN": 4.24, "PBEsol": 3.93, "RPBE": 3.6}}, "along [11-2-6]": {"migration_barrier_eV": {"r²SCAN": 5.08, "PBEsol": 4.96, "RPBE": 4.42}}, "segregation_energy_eV_negative_if_bound": {"r²SCAN": -4.1, "PBEsol": -4.02, "RPBE": -3.93}, "easiest_top_over_the_lowest_state_in_the_perfect_crystal_eV": {"r²SCAN": 0.14, "PBEsol": -0.09, "RPBE": -0.33}, "easiest_direction_less_the_perfect_crystal_eV": {"r²SCAN": 0.0, "PBEsol": 0.19, "RPBE": -0.04}, "agreement": "In PBEsol the migration barrier is higher along the boundary. In r²SCAN and RPBE the difference is within 0.05 eV of zero. They span 0.23 eV, or 121% of the largest.", "with_the_segregation_energy_counted": {"about": "That difference plus the segregation energy is the change in the activation energy of the flux that this defect carries, while it's dilute and in equilibrium with the perfect crystal. A strongly bound one soon fills its sites, and then gains less. Another defect may carry more.", "easiest_direction_less_the_perfect_crystal_eV": {"r²SCAN": -4.1, "PBEsol": -3.83, "RPBE": -3.97}, "agreement": "The methods agree on the sign. In r²SCAN, PBEsol and RPBE that flux has a lower activation energy along the boundary. They span 0.27 eV, or 7% of the largest."}, "log10_rates": {"about": "The common logarithm of (kT/h) exp(−E/kT), per second, with that migration barrier as E. The prefactor is assumed, and entropies and correlation are left out, so it may be off by a few powers of ten. It's for a defect that is already there.", "at_100_C": {"easiest direction": {"r²SCAN": -44.4, "PBEsol": -40.2, "RPBE": -35.7, "spread": 8.7}, "perfect crystal": {"r²SCAN": -44.4, "PBEsol": -37.6, "RPBE": -36.3, "spread": 8.1}}, "at_400_C": {"easiest direction": {"r²SCAN": -18.6, "PBEsol": -16.3, "RPBE": -13.8, "spread": 4.8}, "perfect crystal": {"r²SCAN": -18.6, "PBEsol": -14.9, "RPBE": -14.1, "spread": 4.5}}}}, "structures": {"of": "Cl in place of N, with one N vacancy, at the boundary, relaxed in r²SCAN", "cell_A": [[5.0862, 6.4738, 0.0], [-5.0862, 6.4738, 0.0], [0.0, 0.0, 29.3503]], "boundary_at_z_A": 14.68, "symbols": "Ta Ta Ta Ta Ta Ta Ta Ta N N N N N N N N N N N N Ta Ta Ta Ta Ta Ta Ta Ta Ta Ta Ta Ta Ta Ta Ta Ta Ta Ta Ta Ta Ta Ta Ta Ta Ta Ta Ta Ta Ta Ta Ta Ta Ta Ta Ta Ta Ta Ta Ta Ta Ta Ta Ta Ta Ta Ta Ta Ta Ta Ta Ta Ta Ta Ta Ta Ta Ta Ta Ta Ta Ta Ta Ta Ta Ta Ta Ta Ta Ta Ta Ta Ta Ta Ta Ta Ta Ta Ta Ta Ta N N N N N N N N N N N N N N N N N N N N N N N N N N N N N N N N N N N N N N N N N N N N N N N N N N N N N N N N N N N N N N N N N N N N N N N N N N Cl", "lowest_form_A": [[1.46, 3.14, 0.83], [-1.46, 3.14, 28.52], [-1.08, 6.38, 0.83], [-4.0, 6.38, 28.52], [4.0, 6.38, 0.83], [1.08, 6.38, 28.52], [1.46, 9.62, 0.83], [-1.46, 9.62, 28.52], [0.0, 4.42, 0.0], [-0.19, 1.8, 1.52], [0.19, 1.8, 27.83], [-2.54, 7.65, 0.0], [-2.73, 5.04, 1.52], [-2.36, 5.04, 27.83], [2.54, 7.65, 0.0], [2.36, 5.04, 1.52], [2.73, 5.04, 27.83], [-0.0, 10.89, 0.0], [-0.19, 8.28, 1.52], [0.19, 8.28, 27.83], [-1.03, 3.8, 2.08], [1.52, 4.47, 3.41], [-1.02, 5.13, 4.72], [-1.02, 2.56, 6.02], [1.52, 3.22, 7.33], [-1.02, 3.88, 8.65], [-1.03, 1.29, 9.92], [1.49, 1.95, 11.18], [-1.04, 2.53, 12.53], [1.72, 2.42, 13.75], [-1.45, 3.31, 15.54], [1.03, 2.71, 16.75], [-1.51, 2.02, 18.12], [1.03, 1.36, 19.4], [1.03, 3.92, 20.71], [-1.52, 3.25, 22.02], [1.02, 2.58, 23.33], [1.02, 5.15, 24.64], [-1.52, 4.49, 25.94], [1.03, 3.8, 27.27], [-3.57, 7.03, 2.08], [-1.02, 7.71, 3.41], [-3.57, 8.37, 4.72], [-3.56, 5.79, 6.02], [-1.02, 6.46, 7.34], [-3.56, 7.11, 8.62], [-3.56, 4.55, 9.95], [-1.04, 5.24, 11.27], [-3.56, 5.9, 12.61], [-1.25, 6.88, 14.0], [-4.03, 6.53, 15.52], [-1.51, 5.92, 16.76], [-4.06, 5.25, 18.11], [-1.52, 4.59, 19.41], [-1.52, 7.16, 20.7], [-4.06, 6.49, 22.02], [-1.52, 5.82, 23.33], [-1.52, 8.39, 24.63], [-4.06, 7.72, 25.94], [-1.51, 7.04, 27.27], [1.51, 7.03, 2.08], [4.06, 7.71, 3.41], [1.52, 8.37, 4.72], [1.52, 5.79, 6.02], [4.06, 6.45, 7.32], [1.52, 7.11, 8.64], [1.52, 4.54, 9.98], [4.06, 5.19, 11.25], [1.6, 5.88, 12.64], [4.06, 6.51, 13.85], [1.1, 6.62, 15.52], [3.57, 5.95, 16.78], [1.02, 5.26, 18.1], [3.56, 4.59, 19.4], [3.57, 7.16, 20.72], [1.02, 6.49, 22.02], [3.57, 5.82, 23.33], [3.57, 8.39, 24.64], [1.02, 7.72, 25.94], [3.57, 7.04, 27.27], [-1.03, 10.27, 2.08], [1.52, 10.95, 3.41], [-1.02, 11.6, 4.71], [-1.02, 9.03, 6.02], [1.52, 9.69, 7.33], [-1.02, 10.36, 8.63], [-1.02, 7.79, 9.96], [1.52, 8.43, 11.26], [-0.94, 9.17, 12.57], [1.52, 9.8, 13.84], [-1.44, 9.9, 15.45], [1.03, 9.18, 16.78], [-1.52, 8.51, 18.06], [1.02, 7.83, 19.4], [1.02, 10.4, 20.71], [-1.52, 9.73, 22.02], [1.02, 9.06, 23.33], [1.02, 11.62, 24.64], [-1.52, 10.96, 25.94], [1.03, 10.28, 27.27], [-0.18, 5.75, 2.75], [-0.18, 3.18, 4.07], [-0.18, 0.6, 5.37], [-0.18, 4.51, 6.68], [-0.18, 1.93, 7.98], [-0.18, 5.84, 9.31], [-0.2, 3.26, 10.6], [-0.18, 0.66, 11.86], [-0.03, 1.94, 14.75], [0.18, 4.72, 16.24], [0.2, 0.74, 17.44], [0.19, 3.31, 18.75], [0.17, 5.88, 20.06], [0.18, 1.97, 21.36], [0.18, 4.54, 22.67], [0.18, 0.63, 23.98], [0.18, 3.2, 25.28], [0.18, 5.76, 26.6], [-2.73, 8.99, 2.74], [-2.72, 6.42, 4.07], [-2.72, 3.84, 5.37], [-2.72, 7.74, 6.68], [-2.72, 5.17, 7.99], [-2.7, 9.09, 9.27], [-2.72, 6.5, 10.61], [-2.7, 3.93, 11.92], [0.11, 8.59, 14.75], [-2.55, 5.27, 14.71], [-2.35, 7.93, 16.04], [-2.35, 3.97, 17.44], [-2.36, 6.56, 18.74], [-2.36, 9.12, 20.05], [-2.37, 5.21, 21.36], [-2.37, 7.78, 22.67], [-2.37, 3.86, 23.98], [-2.36, 6.43, 25.28], [-2.36, 9.0, 26.6], [2.36, 8.99, 2.75], [2.36, 6.42, 4.07], [2.37, 3.84, 5.37], [2.37, 7.74, 6.68], [2.36, 5.17, 7.99], [2.37, 9.07, 9.29], [2.36, 6.48, 10.61], [2.36, 3.9, 11.95], [2.36, 7.87, 13.16], [2.65, 5.41, 14.8], [2.72, 7.94, 16.25], [2.72, 3.98, 17.4], [2.72, 6.55, 18.77], [2.72, 9.12, 20.07], [2.72, 5.2, 21.37], [2.72, 7.78, 22.68], [2.72, 3.86, 23.98], [2.72, 6.43, 25.28], [2.73, 9.0, 26.61], [-0.18, 12.23, 2.74], [-0.18, 9.65, 4.07], [-0.18, 7.08, 5.37], [-0.17, 10.98, 6.67], [-0.17, 8.4, 7.98], [-0.17, 12.3, 9.28], [-0.16, 9.74, 10.56], [-0.19, 7.18, 11.98], [-0.16, 11.12, 13.17], [0.18, 11.15, 16.24], [0.18, 7.23, 17.43], [0.17, 9.78, 18.75], [0.18, 12.35, 20.06], [0.17, 8.44, 21.36], [0.18, 11.01, 22.67], [0.18, 7.1, 23.98], [0.18, 9.67, 25.28], [0.18, 12.24, 26.6], [-0.16, 4.53, 13.49]], "top_of_the_easiest_route_A": [[1.46, 3.14, 0.83], [-1.46, 3.14, 28.52], [-1.08, 6.38, 0.83], [-4.0, 6.38, 28.52], [4.0, 6.38, 0.83], [1.08, 6.38, 28.52], [1.46, 9.62, 0.83], [-1.46, 9.62, 28.52], [0.0, 4.42, 0.0], [-0.19, 1.8, 1.52], [0.19, 1.8, 27.83], [-2.54, 7.65, 0.0], [-2.73, 5.04, 1.52], [-2.36, 5.04, 27.83], [2.54, 7.65, 0.0], [2.36, 5.04, 1.52], [2.73, 5.04, 27.83], [0.0, 10.89, 0.0], [-0.19, 8.28, 1.52], [0.19, 8.28, 27.83], [-1.04, 3.81, 2.06], [1.5, 4.51, 3.39], [-1.06, 5.18, 4.69], [-1.07, 2.63, 5.99], [1.46, 3.31, 7.29], [-1.1, 3.99, 8.6], [-1.11, 1.44, 9.9], [1.43, 2.13, 11.2], [-1.27, 2.63, 12.55], [1.53, 3.25, 13.89], [-1.42, 3.13, 15.59], [1.12, 2.54, 16.8], [-1.42, 1.88, 18.18], [1.12, 1.23, 19.45], [1.1, 3.81, 20.76], [-1.46, 3.16, 22.06], [1.07, 2.51, 23.36], [1.06, 5.1, 24.66], [-1.5, 4.45, 25.96], [1.04, 3.78, 27.28], [-3.58, 7.05, 2.06], [-1.04, 7.74, 3.39], [-3.6, 8.42, 4.69], [-3.61, 5.86, 5.99], [-1.08, 6.54, 7.29], [-3.63, 7.23, 8.6], [-3.64, 4.68, 9.91], [-1.16, 5.36, 11.19], [-3.71, 6.06, 12.48], [-1.45, 6.88, 14.19], [-3.9, 6.39, 15.57], [-1.38, 5.75, 16.87], [-3.96, 5.11, 18.16], [-1.43, 4.46, 19.47], [-1.44, 7.05, 20.75], [-4.0, 6.4, 22.06], [-1.47, 5.75, 23.36], [-1.48, 8.33, 24.66], [-4.04, 7.69, 25.96], [-1.5, 7.02, 27.28], [1.51, 7.05, 2.06], [4.04, 7.74, 3.39], [1.49, 8.42, 4.69], [1.47, 5.86, 5.99], [4.01, 6.54, 7.29], [1.45, 7.22, 8.58], [1.42, 4.65, 9.87], [3.97, 5.34, 11.19], [1.48, 6.08, 12.36], [4.05, 6.55, 13.95], [1.24, 6.37, 15.6], [3.7, 5.8, 16.87], [1.14, 5.11, 18.16], [3.65, 4.46, 19.46], [3.64, 7.05, 20.76], [1.08, 6.4, 22.06], [3.62, 5.75, 23.36], [3.6, 8.33, 24.66], [1.04, 7.69, 25.96], [3.58, 7.02, 27.28], [-1.04, 10.29, 2.06], [1.5, 10.98, 3.39], [-1.06, 11.66, 4.69], [-1.07, 9.1, 5.99], [1.46, 9.78, 7.29], [-1.09, 10.46, 8.59], [-1.09, 7.92, 9.91], [1.43, 8.62, 11.19], [-1.06, 9.26, 12.55], [1.35, 10.28, 14.1], [-1.4, 9.73, 15.59], [1.13, 9.02, 16.81], [-1.42, 8.35, 18.14], [1.1, 7.71, 19.45], [1.1, 10.29, 20.76], [-1.46, 9.64, 22.06], [1.07, 8.99, 23.36], [1.06, 11.57, 24.66], [-1.5, 10.93, 25.96], [1.04, 10.26, 27.28], [-0.2, 5.78, 2.73], [-0.21, 3.22, 4.05], [-0.22, 0.66, 5.34], [-0.23, 4.59, 6.65], [-0.24, 2.03, 7.95], [-0.26, 5.94, 9.25], [-0.28, 3.4, 10.58], [-0.3, 0.83, 11.9], [0.15, 1.92, 14.79], [0.29, 4.5, 16.25], [0.3, 0.61, 17.5], [0.28, 3.17, 18.81], [0.26, 5.76, 20.1], [0.25, 1.87, 21.41], [0.23, 4.46, 22.71], [0.22, 0.56, 24.01], [0.21, 3.15, 25.3], [0.2, 5.74, 26.62], [-2.74, 9.01, 2.73], [-2.75, 6.46, 4.05], [-2.76, 3.9, 5.35], [-2.77, 7.82, 6.65], [-2.78, 5.27, 7.95], [-2.8, 9.18, 9.25], [-2.79, 6.65, 10.53], [-2.83, 4.11, 11.91], [-2.78, 8.05, 13.01], [-2.29, 5.11, 15.09], [-2.22, 7.72, 16.14], [-2.26, 3.81, 17.53], [-2.27, 6.41, 18.8], [-2.28, 9.0, 20.1], [-2.3, 5.11, 21.41], [-2.31, 7.69, 22.71], [-2.33, 3.8, 24.01], [-2.33, 6.39, 25.3], [-2.34, 8.97, 26.62], [2.34, 9.01, 2.74], [2.34, 6.46, 4.05], [2.33, 3.9, 5.34], [2.32, 7.82, 6.64], [2.3, 5.26, 7.94], [2.29, 9.19, 9.24], [2.28, 6.64, 10.5], [2.28, 4.07, 11.88], [2.1, 6.88, 13.94], [2.82, 7.8, 16.33], [2.83, 3.84, 17.51], [2.81, 6.42, 18.83], [2.8, 9.0, 20.12], [2.79, 5.11, 21.41], [2.77, 7.69, 22.71], [2.76, 3.8, 24.01], [2.75, 6.39, 25.3], [2.74, 8.97, 26.62], [-0.2, 12.25, 2.73], [-0.21, 9.7, 4.05], [-0.22, 7.14, 5.34], [-0.23, 11.06, 6.65], [-0.24, 8.5, 7.95], [-0.25, 12.43, 9.25], [-0.26, 9.88, 10.55], [-0.24, 7.34, 11.85], [-0.29, 11.25, 13.04], [0.04, 8.61, 14.67], [0.31, 10.97, 16.21], [0.29, 7.08, 17.48], [0.27, 9.64, 18.8], [0.26, 12.24, 20.11], [0.24, 8.34, 21.4], [0.23, 10.93, 22.71], [0.22, 7.04, 24.01], [0.21, 9.63, 25.3], [0.2, 12.21, 26.62], [-0.33, 4.78, 13.4]]}, "notes_on_the_results": {"doubts": ["For Cl in place of N, with one N vacancy, in the perfect crystal: the final single point at its lowest form is magnetic, which lowers it by 0.13 eV in r²SCAN, and it wasn't relaxed in that state."]}, "run_times": ["search for forms and paths on the learned potential PET-MAD, 2 runs (175 atoms): 77 to 4,973 s each on 16 vCPUs (AMD EPYC, AMD EPYC 9755).", "r²SCAN relaxations of forms, paths and saddles in the DFT code, 21 runs (175 atoms): 44 to 568 s each on one H100.", "force constants on the learned potential PET-MAD, from which DFT's optimiser starts, 16 runs (175 atoms): 39 to 237 s each on 8 vCPUs (AMD EPYC, AMD EPYC 9755, Intel Xeon).", "search for forms and paths on the learned potential PET-MAD, 19 runs (127 to 175 atoms): 2 to 2,542 s each on 8 vCPUs (AMD EPYC, AMD EPYC 9755, Intel Xeon).", "r²SCAN single point, with a search for lower electronic states, in the DFT code, 15 runs (127 to 175 atoms): 55 to 104 s each on one H100.", "PBEsol stresses of the perfect crystal, for its lattice, in the DFT code (2 atoms): 7 s on 16 vCPUs (AMD EPYC).", "PBEsol single point, with a search for lower electronic states, in the DFT code, 6 runs (127 to 175 atoms): 27 to 63 s each on one H100.", "RPBE stresses of the perfect crystal, for its lattice, in the DFT code (2 atoms): 10 s on 16 vCPUs (AMD EPYC).", "RPBE single point, with a search for lower electronic states, in the DFT code, 6 runs (127 to 175 atoms): 26 to 49 s each on one H100.", "r²SCAN single point, with a search for lower electronic states, in the DFT code, 2 runs (128 to 176 atoms): 491 to 1,154 s each on 16 vCPUs (AMD EPYC, Intel Xeon).", "PBEsol single point, with a search for lower electronic states, in the DFT code, 2 runs (128 to 176 atoms): 308 to 2,085 s each on 16 vCPUs (AMD EPYC, AMD EPYC 9755).", "RPBE single point, with a search for lower electronic states, in the DFT code, 2 runs (128 to 176 atoms): 261 to 969 s each on 16 vCPUs (AMD EPYC, Intel Xeon 6975P-C).", "r²SCAN relaxations of forms, paths and saddles in the DFT code, 11 runs (127 atoms): 400 to 5,904 s each on 8 vCPUs (AMD EPYC 9755)."]}